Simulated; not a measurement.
{"property": "how strain changes a point defect's energies", "host": "4H-SiC", "formula": "SiC", "defect": "N on a site of C paired with P on a site of C", "symbol": "N_C–P_C", "method": "Plane-wave PAW DFT, in a supercell of 400 sites with one k-point at Γ, Gaussian smearing of 0.01 eV and no symmetry, at 0 K and without vibrations, dispersion or spin–orbit coupling. Each charge starts from its own lowest site, structure and spin, which a search of many sites, rebonded shapes and random moves had found in r²SCAN and HSE06, without strain and with an older build. HSE06 relaxed the atoms to 0.005 eV/Å without strain, and to 0.01 at each strain of the series. DD-r²SCAN and r²SCAN each moved the atoms again, without strain. Each method has its own lattice and elastic constants, and its cutoff's middle is 510 eV in HSE06, 570 eV in DD-r²SCAN and 570 eV in r²SCAN. DD-r²SCAN is a dielectric-dependent global hybrid on r²SCAN, whose 15.1% of exact exchange is the inverse of r²SCAN's optical permittivity. G₀W₀ gives only the slope of the host's gap, on r²SCAN's orbitals and lattice and among 6×6×2 k-points. Each relaxed cell was searched for lower electronic states, with an open shell's net spin held. A strained one starts from the unstrained structure and magnetic order, so another form may come lower under strain. Dipoles come from the stress less the perfect supercell's, averaged over the defect's own symmetry. Charged formation energies have Kumagai and Oba's correction, with r²SCAN's static permittivity and its slope in the strain. Their dipoles take the band edge's own slope, in place of the program's estimated offset.", "known_error": "Against measurements, and as a share of their mean size, HSE06 missed the volumes of 12 dopants in Si, Ge, GaAs and diamond by 20% on average, the pressure shifts of 16 levels in Si, Ge, GaAs and InP by 19%, and the traceless dipoles of 6 defects in Si and diamond by 26%, with every clear sign right. Most of those levels' shifts are largely the band's own. No other host was checked, and so no oxide or nitride.", "definitions": "Strain and stress are positive in tension. The conventional cell's a lies along x and its b in the plane of x and y, and tensors are listed as xx, yy, zz, yz, xz and xy. The elastic dipole is minus the formation energy's slope in the strain, with the atoms' chemical potentials fixed. The relaxation volume is that energy's slope in the pressure, where 1 Å³ is 6.24 meV/GPa. It's the crystal's change of volume at a fixed number of sites. An atom's listed neighbours are only its nearest, and may leave out bonds that are over about a tenth longer. A charged defect's values depend on where its electrons go, and have the Fermi level tied to the valence band's top unless they name the conduction band. Where a strain splits either edge, dipoles and slopes take its mean, while the series takes the highest valence state and the lowest conduction one. Under biaxial strain the crystal is a film on the named plane with a free face, and under uniaxial stress a bar along the named direction with free sides, both by linear elasticity. Slopes are for the printed orientation under each equivalent plane or direction. The series takes at each sign the one that lowers the energy most, as if the defect could turn. Each charge is oriented and turned by itself, so the difference of two charges' printed slopes needn't be a level's. The values hold only for the printed form and its copies under the host's symmetry. Any form on an unlike site or along an unlike bond (basal instead of along c, or the reverse) wasn't strained, though it can lie close in energy and have slopes of the other sign.", "notes": ["At the charge +2: In the search this pair lay above its separated parts at every Fermi level, so it isn't bound, and would last only while they can't move."], "host_crystal": {"space_group": "P6_3mc", "a_b_c_Å": {"HSE06": [3.073, 3.073, 10.056], "DD-r²SCAN": [3.069, 3.069, 10.048], "r²SCAN": [3.078, 3.078, 10.077]}, "volume_per_atom_Å3": {"HSE06": 10.28, "DD-r²SCAN": 10.25, "r²SCAN": 10.33}, "bulk_modulus_GPa": {"HSE06": 232, "DD-r²SCAN": 235, "r²SCAN": 227}, "elastic_constants_in_HSE06_GPa": {"C11": 528, "C12": 115, "C13": 57, "C33": 577, "C44": 171, "C66": 207}, "band_gap_eV": {"HSE06": 3.15, "DD-r²SCAN": 3.51, "r²SCAN": 2.61}, "gap_under_pressure_meV_per_GPa": {"HSE06": 2.3, "DD-r²SCAN": 3.0, "r²SCAN": 2.3, "G₀W₀": 4.4}, "dipole_to_add_per_unit_charge_for_the_conduction_band_in_HSE06_eV": [-2.6, -2.6, 6.8, 0.0, 0.0, 0.0]}, "states": [{"charge": 2, "net_spin_μB": 0, "structure_in_HSE06": {"point_group_within_0.1_Å": "m", "in_words": "One N has 4 Si at 1.85 to 1.92 Å, and lies on a site of C, which in the perfect crystal has 4 neighbours at a mean 1.88 Å. One P has 4 Si at 2.15 to 2.16 Å, and lies on a site of C, which in the perfect crystal has 4 neighbours at a mean 1.88 Å.", "nearest_atoms_Å": ["P 0.00 0.89 1.27", "N 0.00 -0.89 -1.27", "Si 0.00 0.91 -0.88", "Si 0.00 -0.89 -3.17", "Si -1.57 -1.77 -0.59", "Si 1.57 -1.77 -0.59", "Si -1.75 -0.10 2.02", "Si 1.75 -0.10 2.02", "Si 0.00 2.92 2.01"]}, "Bader_charges_and_volumes_in_HSE06": "N -2.38 e and 14.4 Å³; P -2.13 e and 21.3 Å³; the perfect host's C -2.87 e and 16.3 Å³; the perfect host's Si +2.87 e and 4.3 Å³", "elastic_dipole_eV": {"HSE06": [16.1, 16.1, 6.6, 0.0, 0.0, 0.0], "DD-r²SCAN": [16.3, 16.3, 6.9, 0.0, 0.0, 0.0], "r²SCAN": [16.4, 16.3, 6.9, 0.0, 0.0, 0.0]}, "relaxation_volume_Å3": {"HSE06": 8.9, "DD-r²SCAN": 8.9, "r²SCAN": 9.3}, "relaxation_volume_with_the_Fermi_level_at_the_conduction_band_Å3": {"HSE06": 9.6, "DD-r²SCAN": 9.9, "r²SCAN": 10.0}, "slopes_of_the_formation_energy": {"meV_per_%_of_biaxial_strain": {"(0 0 1)": {"HSE06": -309, "DD-r²SCAN": -313, "r²SCAN": -316}}, "meV_per_%_of_strain_under_uniaxial_stress": {"[1 0 0], [1 1 0], [0 1 0]": {"HSE06": -122, "DD-r²SCAN": -125, "r²SCAN": -126}}}}, {"charge": 1, "net_spin_μB": 1, "structure_in_HSE06": {"point_group_within_0.04_Å": "1", "in_words": "One N has 4 Si at 1.88 to 1.90 Å, and lies on a site of C, which in the perfect crystal has 4 neighbours at a mean 1.88 Å. One P has 4 Si at 2.15 to 2.21 Å, and lies on a site of C, which in the perfect crystal has 4 neighbours at a mean 1.88 Å. The host's other largest moves are Si by 0.43 Å. The largest moments, in μB, are 0.19 on Si.", "nearest_atoms_Å": ["N 1.52 0.04 -0.03", "P -1.52 -0.04 0.03", "Si 0.27 -1.09 0.78", "Si 1.47 1.80 0.62", "Si 3.00 -0.94 0.66", "Si 1.47 0.00 -1.93", "Si -1.62 1.99 0.72", "Si -1.62 0.00 -2.13", "Si -3.33 -1.01 0.71"]}, "Bader_charges_and_volumes_in_HSE06": "N -2.41 e and 14.3 Å³; P -2.09 e and 21.4 Å³", "elastic_dipole_eV": {"HSE06": [13.4, 16.7, 11.3, -0.3, -0.3, 0.1], "DD-r²SCAN": [13.6, 16.6, 11.7, -0.2, -0.3, 0.1], "r²SCAN": [13.5, 16.8, 11.4, -0.3, -0.3, 0.0]}, "relaxation_volume_Å3": {"HSE06": 9.5, "DD-r²SCAN": 9.5, "r²SCAN": 9.8}, "relaxation_volume_with_the_Fermi_level_at_the_conduction_band_Å3": {"HSE06": 9.9, "DD-r²SCAN": 10.0, "r²SCAN": 10.2}, "slopes_of_the_formation_energy": {"meV_per_%_of_biaxial_strain": {"(0 0 1)": {"HSE06": -279, "DD-r²SCAN": -280, "r²SCAN": -283}}, "meV_per_%_of_strain_under_uniaxial_stress": {"[1 0 0]": {"HSE06": -91, "DD-r²SCAN": -93, "r²SCAN": -94}, "[1 1 0]": {"HSE06": -121, "DD-r²SCAN": -122, "r²SCAN": -123}, "[0 1 0]": {"HSE06": -119, "DD-r²SCAN": -120, "r²SCAN": -122}}}}, {"charge": 0, "net_spin_μB": 0, "structure_in_HSE06": {"point_group_within_0.1_Å": "m", "in_words": "One P has 4 Si at 2.15 to 2.29 Å, and lies 0.18 Å from a site of C, which in the perfect crystal has 4 neighbours at a mean 1.88 Å. One N has 4 Si at 1.81 to 1.98 Å, and lies 0.20 Å from a site of C, which in the perfect crystal has 4 neighbours at a mean 1.88 Å. The host's other largest moves are Si by 0.59 Å.", "nearest_atoms_Å": ["P 0.00 -0.74 -1.28", "N 0.00 0.74 1.28", "Si -1.54 -0.06 1.81", "Si 1.54 -0.06 1.81", "Si 0.00 1.41 -0.51", "Si 0.00 2.69 1.59", "Si -1.71 -1.88 -0.67", "Si 1.71 -1.88 -0.67", "Si 0.00 -0.88 -3.46"]}, "Bader_charges_and_volumes_in_HSE06": "P -2.06 e and 21.5 Å³; N -2.39 e and 13.9 Å³", "elastic_dipole_eV": {"HSE06": [13.9, 19.3, 12.6, -2.1, 0.0, 0.0], "DD-r²SCAN": [14.2, 19.4, 13.0, -2.1, 0.0, 0.0], "r²SCAN": [13.7, 19.0, 12.7, -2.2, 0.0, 0.0]}, "relaxation_volume_Å3": {"HSE06": 10.5, "DD-r²SCAN": 10.6, "r²SCAN": 10.7}, "slopes_of_the_formation_energy": {"meV_per_%_of_biaxial_strain": {"(0 0 1)": {"HSE06": -307, "DD-r²SCAN": -313, "r²SCAN": -305}}, "meV_per_%_of_strain_under_uniaxial_stress": {"[1 0 0]": {"HSE06": -88, "DD-r²SCAN": -93, "r²SCAN": -90}, "[1 1 0], [0 1 0]": {"HSE06": -138, "DD-r²SCAN": -140, "r²SCAN": -138}}}}], "levels": [{"transition": "(+2/+1)", "notes": ["These charges' lowest forms are different centres, on unlike sites, along unlike axes or with their parts exchanged. So this level and its shifts hold only if the defect can move from one to the other."], "above_the_valence_band_eV": {"HSE06": 2.62, "DD-r²SCAN": 2.71, "r²SCAN": 2.11}, "growth_of_its_distance_from_the_valence_band_meV_per_GPa": {"HSE06": 4, "DD-r²SCAN": 4, "r²SCAN": 3}, "growth_of_its_distance_from_the_conduction_band_meV_per_GPa": {"HSE06": -1, "DD-r²SCAN": -1, "r²SCAN": -1}}, {"transition": "(+1/0)", "notes": ["These charges' lowest forms are different centres, on unlike sites, along unlike axes or with their parts exchanged. So this level and its shifts hold only if the defect can move from one to the other."], "above_the_valence_band_eV": {"HSE06": 2.65, "DD-r²SCAN": 2.85, "r²SCAN": 2.24}, "growth_of_its_distance_from_the_valence_band_meV_per_GPa": {"HSE06": 6, "DD-r²SCAN": 7, "r²SCAN": 6}, "growth_of_its_distance_from_the_conduction_band_meV_per_GPa": {"HSE06": -4, "DD-r²SCAN": -4, "r²SCAN": -3}}], "agreement_of_the_methods": "Each of the defect's volumes and slopes has 3 methods. Of the 16 that aren't close to zero, they agree on every sign, and their range is a median 3% of the largest size. They agree on the order of the charges' volumes.", "series_in_HSE06": {"hydrostatic_pressure": {"volume_change_%": [-1.5, 0.0, 1.5], "pressure_GPa": [3.6, 0.0, -3.38], "band_gap_eV": [3.153, 3.146, 3.138], "charge_+2": {"change_in_formation_energy_meV": [197, 0, -190], "the_same_at_the_conduction_band_meV": [210, 0, -207], "mean_distance_from_N_to_its_4_nearest_Si_Å": [1.889, 1.899, 1.91], "mean_distance_from_P_to_its_4_nearest_Si_Å": [2.141, 2.15, 2.159]}, "charge_+1": {"change_in_formation_energy_meV": [210, 0, -204], "the_same_at_the_conduction_band_meV": [217, 0, -212], "mean_distance_from_N_to_its_4_nearest_Si_Å": [1.877, 1.887, 1.897], "mean_distance_from_P_to_its_4_nearest_Si_Å": [2.159, 2.169, 2.178]}, "charge_0": {"change_in_formation_energy_meV": [231, 0, -227], "mean_distance_from_P_to_its_4_nearest_Si_Å": [2.179, 2.19, 2.2], "mean_distance_from_N_to_its_4_nearest_Si_Å": [1.87, 1.879, 1.889]}, "(+2/+1)_between_different_centres_above_the_valence_band_eV": [2.634, 2.621, 2.608], "(+1/0)_between_different_centres_above_the_valence_band_eV": [2.67, 2.649, 2.626]}, "biaxial_strain_on_(0 0 1)": {"strain_%": [-2.0, -1.0, 0.0, 1.0, 2.0], "stress_GPa": [-13.7, -6.58, 0.0, 6.06, 11.62], "volume_change_per_unit_strain": 1.8, "band_gap_eV": [2.986, 3.073, 3.146, 3.145, 3.042], "rise_of_the_valence_top_beyond_its_mean_slope_meV": [13, 3, 0, 64, 161], "charge_+2": {"change_in_formation_energy_meV": [658, 318, 0, -180, -285], "the_same_at_the_conduction_band_meV": [337, 172, 0, -182, -494], "mean_distance_from_N_to_its_4_nearest_Si_Å": [1.874, 1.887, 1.899, 1.912, 1.925], "mean_distance_from_P_to_its_4_nearest_Si_Å": [2.127, 2.138, 2.15, 2.161, 2.173]}, "charge_+1": {"change_in_formation_energy_meV": [566, 280, 0, -217, -402], "the_same_at_the_conduction_band_meV": [405, 207, 0, -218, -506], "mean_distance_from_N_to_its_4_nearest_Si_Å": [1.864, 1.875, 1.887, 1.899, 1.911], "mean_distance_from_P_to_its_4_nearest_Si_Å": [2.146, 2.157, 2.169, 2.18, 2.191]}, "charge_0": {"change_in_formation_energy_meV": [570, 296, 0, -323, -728], "mean_distance_from_P_to_its_4_nearest_Si_Å": [2.162, 2.176, 2.19, 2.204, 2.218], "mean_distance_from_N_to_its_4_nearest_Si_Å": [1.854, 1.866, 1.879, 1.899, 1.949]}, "(+2/+1)_between_different_centres_above_the_valence_band_eV": [2.529, 2.584, 2.621, 2.584, 2.505], "(+1/0)_between_different_centres_above_the_valence_band_eV": [2.654, 2.664, 2.649, 2.542, 2.322], "notes": ["At +1% and +2%, the two levels of the charge +1 are in reverse order, so these forms give it no stable range there, though another of its centres might."]}, "uniaxial_stress_along_[1 0 0]_unless_another_is_named": {"strain_%": [-1.0, 0.0, 1.0], "stress_GPa": [-5.12, 0.0, 4.87], "volume_change_per_unit_strain": 0.71, "band_gap_eV": [3.04, 3.146, 3.069], "rise_of_the_valence_top_beyond_its_mean_slope_meV": [55, 0, 50], "charge_+2": {"change_in_formation_energy_meV": [231, 0, -24], "the_same_at_the_conduction_band_meV": [19, 0, -178], "mean_distance_from_N_to_its_4_nearest_Si_Å": [1.894, 1.899, 1.905], "mean_distance_from_P_to_its_4_nearest_Si_Å": [2.145, 2.15, 2.154]}, "charge_+1": {"direction": ["[1 0 0]", null, "[1 1 0]"], "change_in_formation_energy_meV": [143, 0, -76], "the_same_at_the_conduction_band_meV": [37, 0, -153], "mean_distance_from_N_to_its_4_nearest_Si_Å": [1.884, 1.887, 1.892], "mean_distance_from_P_to_its_4_nearest_Si_Å": [2.163, 2.169, 2.172]}, "charge_0": {"direction": ["[1 0 0]", null, "[1 1 0]"], "change_in_formation_energy_meV": [85, 0, -147], "mean_distance_from_P_to_its_4_nearest_Si_Å": [2.185, 2.19, 2.196], "mean_distance_from_N_to_its_4_nearest_Si_Å": [1.875, 1.879, 1.887]}, "(+2/+1)_between_different_centres_above_the_valence_band_eV": [2.533, 2.621, 2.569], "(+1/0)_between_different_centres_above_the_valence_band_eV": [2.592, 2.649, 2.578]}}, "run_times": ["HSE06 relaxation and search for lower states of the perfect supercell, in the DFT code (400 atoms): 40 s on one H200.", "HSE06 relaxation and search for lower states, in the DFT code, 4 runs (400 atoms): 45 to 72 s each on one H100.", "HSE06 relaxations and searches for lower states under strain of the perfect supercell, in the DFT code, 2 runs (400 atoms): 72 to 78 s each on one H200.", "HSE06 relaxations and searches for lower states under strain of the perfect supercell, in the DFT code, 2 runs (400 atoms): 73 to 140 s each on one H100.", "HSE06 relaxations and searches for lower states under strain, in the DFT code, 3 runs (400 atoms): 259 to 307 s each on one H100.", "DD-r²SCAN relaxation and search for lower states of the perfect supercell, in the DFT code (400 atoms): 55 s on one H200.", "DD-r²SCAN relaxation and search for lower states, in the DFT code, 3 runs (400 atoms): 57 to 72 s each on one H100.", "r²SCAN relaxation and search for lower states of the perfect supercell, in the DFT code (400 atoms): 135 s on 16 vCPUs (AMD EPYC).", "r²SCAN relaxation and search for lower states, in the DFT code, 3 runs (400 atoms): 270 to 438 s each on 16 vCPUs (AMD EPYC 9755, Intel Xeon)."]}